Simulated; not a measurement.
{"material": "amorphous Si₄₇Y₃₈Mg₁₅ oxide", "family": "silicate, aluminate and oxynitride glasses", "design": {"Al": 0, "Mg": 15, "Sr": 0, "La": 0, "Y": 38, "Sc": 0, "Ta": 0, "Ti": 0, "nitrogen": 0}, "nominal_atomic_percent": {"Si": 17.67, "Y": 14.29, "Mg": 5.64, "O": 62.41}, "method": "One small cell of this glass, which a learned potential quenched from the melt. r²SCAN in the DFT code relaxed the atoms without spin, in a cell whose volume the potential had set, and HSE06 was run on the result. A gap lies between a cell's highest filled and lowest empty levels at Γ, so tail and defect states count. The formation energy is from the elements' crystals and O₂ and N₂ molecules, with no correction. The quench is many orders of magnitude faster than any real melt's, and the glass has no hydrogen or pores, so a deposited film may be denser or lighter. This composition may crystallise or unmix when it is really melted.", "check_against_measurements": "None of these values has been checked against measurements.", "atoms_in_the_cell": {"Mg": 5, "O": 48, "Si": 14, "Y": 10}, "shows_crystalline_order": false, "formation_energy_ev_per_atom": -3.25, "r2scan_gap_ev": 4.428, "hse06_gap_ev": 5.494, "relaxation": {"converged": true, "steps": 6, "energy_change_ev": -0.088, "largest_force_left_ev_per_angstrom": 0.031}, "structure_from_the_learned_potential": {"cubic_cell_side_angstrom": 10.04, "positions_angstrom": {"Mg": [[6.155, 1.37, 3.189], [2.205, 3.546, 9.291], [4.817, 7.874, 4.346], [0.496, 3.576, 6.66], [0.712, 4.215, 3.69]], "O": [[9.377, 1.47, 0.473], [2.905, 1.257, 5.446], [2.603, 9.581, 9.51], [9.36, 3.492, 5.001], [2.136, 0.916, 2.855], [8.633, 4.242, 0.322], [8.048, 9.414, 1.545], [8.098, 1.228, 4.067], [4.15, 3.649, 9.084], [3.938, 5.98, 4.839], [0.862, 8.6, 2.24], [4.44, 2.073, 2.405], [5.907, 6.315, 0.034], [7.537, 8.609, 8.481], [5.462, 0.901, 5.243], [0.771, 9.928, 4.721], [5.117, 9.823, 0.068], [8.787, 0.883, 7.962], [9.005, 8.056, 6.414], [1.559, 2.424, 7.846], [3.153, 8.945, 4.043], [2.511, 3.59, 3.036], [6.022, 7.981, 5.924], [5.991, 4.82, 7.745], [9.699, 6.536, 0.756], [3.434, 5.401, 7.354], [2.208, 2.225, 0.675], [6.16, 9.312, 3.38], [1.92, 7.18, 6.33], [7.206, 2.372, 1.441], [7.452, 2.192, 6.272], [4.301, 0.691, 7.666], [0.761, 6.171, 3.123], [9.73, 2.948, 2.471], [4.57, 7.408, 2.267], [4.169, 8.092, 8.275], [5.413, 4.909, 2.045], [2.246, 7.052, 0.855], [6.832, 2.307, 8.805], [7.087, 6.978, 2.353], [9.022, 3.633, 7.888], [6.655, 3.353, 4.099], [4.395, 3.097, 6.379], [1.004, 5.141, 9.078], [8.577, 8.59, 3.885], [0.284, 8.54, 8.662], [8.724, 6.33, 8.451], [1.634, 4.714, 5.496]], "Si": [[8.965, 7.937, 8.022], [5.696, 6.465, 1.632], [0.858, 7.029, 1.73], [2.714, 5.824, 5.896], [8.773, 2.824, 1.205], [7.971, 2.716, 4.8], [4.535, 4.176, 7.613], [2.304, 0.221, 4.387], [4.116, 9.624, 8.852], [8.081, 2.361, 7.754], [9.523, 5.433, 9.587], [4.332, 1.433, 6.218], [2.838, 2.287, 2.141], [7.425, 8.517, 2.738]], "Y": [[7.356, 9.631, 5.643], [4.603, 4.058, 3.845], [0.804, 0.837, 8.948], [2.114, 7.231, 8.659], [0.395, 7.751, 4.746], [6.114, 3.961, 0.078], [9.73, 0.466, 2.727], [7.283, 0.362, 9.815], [3.214, 8.953, 1.671], [6.054, 7.01, 7.877]]}}, "structure_relaxed_by_dft": {"cubic_cell_side_angstrom": 10.04, "positions_angstrom": {"Mg": [[6.162, 1.392, 3.203], [2.206, 3.555, 9.296], [4.8, 7.883, 4.34], [0.486, 3.586, 6.678], [0.705, 4.229, 3.695]], "O": [[9.39, 1.481, 0.506], [2.885, 1.227, 5.48], [2.611, 9.55, 9.499], [9.355, 3.497, 5.012], [2.126, 0.94, 2.871], [8.621, 4.242, 0.311], [8.07, 9.428, 1.545], [8.094, 1.24, 4.026], [4.15, 3.649, 9.092], [3.928, 5.985, 4.827], [0.859, 8.606, 2.192], [4.439, 2.098, 2.451], [5.899, 6.313, 0.017], [7.521, 8.617, 8.45], [5.445, 0.884, 5.249], [0.764, 9.93, 4.73], [5.117, 9.835, 0.073], [8.809, 0.897, 8.024], [8.988, 8.028, 6.413], [1.526, 2.433, 7.883], [3.145, 8.946, 4.025], [2.511, 3.617, 3.038], [5.999, 7.96, 5.901], [5.992, 4.798, 7.713], [9.702, 6.512, 0.767], [3.439, 5.389, 7.349], [2.238, 2.234, 0.682], [6.165, 9.317, 3.372], [1.935, 7.179, 6.328], [7.204, 2.387, 1.432], [7.505, 2.113, 6.268], [4.318, 0.68, 7.68], [0.759, 6.202, 3.142], [9.733, 2.984, 2.467], [4.583, 7.414, 2.266], [4.204, 8.09, 8.286], [5.446, 4.918, 2.038], [2.243, 7.029, 0.856], [6.831, 2.307, 8.793], [7.094, 7.003, 2.318], [9.001, 3.645, 7.868], [6.644, 3.335, 4.134], [4.398, 3.076, 6.388], [0.996, 5.152, 9.059], [8.572, 8.59, 3.878], [0.283, 8.503, 8.656], [8.689, 6.339, 8.469], [1.631, 4.708, 5.506]], "Si": [[8.951, 7.933, 8.021], [5.709, 6.467, 1.614], [0.853, 7.021, 1.733], [2.718, 5.817, 5.893], [8.768, 2.84, 1.216], [7.972, 2.707, 4.809], [4.535, 4.158, 7.614], [2.298, 0.222, 4.385], [4.126, 9.617, 8.86], [8.088, 2.361, 7.759], [9.515, 5.43, 9.576], [4.326, 1.419, 6.228], [2.843, 2.306, 2.159], [7.426, 8.531, 2.723]], "Y": [[7.328, 9.607, 5.607], [4.613, 4.074, 3.83], [0.81, 0.836, 8.974], [2.134, 7.238, 8.657], [0.391, 7.752, 4.763], [6.127, 3.972, 0.056], [9.721, 0.477, 2.727], [7.309, 0.386, 9.806], [3.201, 8.923, 1.674], [6.064, 6.987, 7.837]]}}, "run_times": ["a learned potential's quench at 7 K/ps in LAMMPS, 4 melts to a run, 4 runs (399 to 402 atoms): 3,984 to 4,621 s each on 4 vCPUs (AMD EPYC).", "a learned potential's quench of 6 small cells in LAMMPS (80 atoms): 334 s on 4 vCPUs (AMD EPYC).", "r²SCAN relaxation, 6 runs (77 to 82 atoms): 17 to 51 s each on 16 vCPUs (AMD EPYC, Intel Xeon).", "r²SCAN single point, 6 runs (77 to 82 atoms): 5 to 11 s each on 16 vCPUs (AMD EPYC, Intel Xeon).", "HSE06 single point, 6 runs (77 to 82 atoms): 15 to 22 s each on 16 vCPUs (AMD EPYC, Intel Xeon)."]}